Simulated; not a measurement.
{"series": "Adsorption of the C2 hydrocarbons on Si(111), with one H on each top Si atom", "what_changes": "the order of the C–C bond", "about": "These values are gathered from the members' own records, and the series may have further members that aren't given here. A pair of members is compared in the methods that have both. The methods disagree on it if two put it in opposite orders, each by more than any stated margin, and it's otherwise too close to tell if one is within that margin. Signs are counted likewise. A percentage is null where the mean size is within the margin. Agreement between methods doesn't show that they're right.", "quantities": [{"quantity": "adsorption energy, in eV", "methods_and_checks": ["Plane-wave PAW DFT, with one adsorbate in a periodic slab's cell. A learned potential proposed the poses, r²SCAN+rVV10 relaxed the best, and the other functionals took its lowest structure, which they relaxed again on metals and left as it was elsewhere, so another form may be lower in them. Each value is for the lowest structure found in which the adsorbate stays whole, counted from the clean slab and the free adsorbate, and is negative for binding. A member that reacted in every start, or in effect in its lowest structure, is missing. Reactions weren't searched for and no barrier was calculated, so a member with no remark on a lower product may be only metastable too. Members can also differ in their cell, as each one's coverage shows, and unlike surfaces in their slab's thickness and in how fully they're ended."], "members": [{"member": "C2H6", "note": "0.9 per nm²; no bond to the surface; its class is unchecked against measurements", "r²SCAN+rVV10": -0.14, "rev-vdW-DF2": -0.16, "RPBE-D3": -0.17, "HSE06-D3": -0.2, "ωB97M-V": -0.19}, {"member": "C2H4", "note": "0.9 per nm²; no bond to the surface; the search also met a lower product of a reaction, at -1.61 eV in r²SCAN+rVV10; its class is unchecked against measurements", "r²SCAN+rVV10": -0.13, "rev-vdW-DF2": -0.14, "RPBE-D3": -0.15, "HSE06-D3": -0.19, "ωB97M-V": -0.17}, {"member": "C2H2", "note": "0.9 per nm²; no bond to the surface; its class is unchecked against measurements", "r²SCAN+rVV10": -0.1, "rev-vdW-DF2": -0.12, "RPBE-D3": -0.12, "HSE06-D3": -0.15, "ωB97M-V": -0.13}], "agreement": {"margin": 0.05, "all methods": {"on_each_member's_sign": {"agree": 3, "disagree": 0}, "on_each_pair's_order": {"agree": 0, "disagree": 0, "too_close_to_tell": 3}}, "rev-vdW-DF2 against r²SCAN+rVV10": {"on_each_member's_sign": {"agree": 3, "disagree": 0}, "on_each_pair's_order": {"agree": 0, "disagree": 0, "too_close_to_tell": 3}, "mean_difference": -0.0167, "mean_absolute_difference_as_percent_of_the_mean_size": 13.5, "mean_absolute_difference_in_changes_between_members_as_percent_of_their_mean_size": null}, "RPBE-D3 against r²SCAN+rVV10": {"on_each_member's_sign": {"agree": 3, "disagree": 0}, "on_each_pair's_order": {"agree": 0, "disagree": 0, "too_close_to_tell": 3}, "mean_difference": -0.0233, "mean_absolute_difference_as_percent_of_the_mean_size": 18.9, "mean_absolute_difference_in_changes_between_members_as_percent_of_their_mean_size": null}, "HSE06-D3 against r²SCAN+rVV10": {"on_each_member's_sign": {"agree": 3, "disagree": 0}, "on_each_pair's_order": {"agree": 0, "disagree": 0, "too_close_to_tell": 3}, "mean_difference": -0.0567, "mean_absolute_difference_as_percent_of_the_mean_size": 45.9, "mean_absolute_difference_in_changes_between_members_as_percent_of_their_mean_size": null}, "ωB97M-V against r²SCAN+rVV10": {"on_each_member's_sign": {"agree": 3, "disagree": 0}, "on_each_pair's_order": {"agree": 0, "disagree": 0, "too_close_to_tell": 3}, "mean_difference": -0.04, "mean_absolute_difference_as_percent_of_the_mean_size": 32.4, "mean_absolute_difference_in_changes_between_members_as_percent_of_their_mean_size": null}}}]}